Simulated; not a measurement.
{"property": "how strain changes a point defect's energies", "host": "α-Al2O3", "formula": "Al2O3", "defect": "C on a site of O paired with an interstitial H", "symbol": "C_O–H_i", "method": "Plane-wave PAW DFT, in a supercell of 190 sites with one k-point away from Γ, Gaussian smearing of 0.01 eV and no symmetry, at 0 K and without vibrations, dispersion or spin–orbit coupling. Each charge starts from its own lowest site, structure and spin, which a search of many sites, rebonded shapes and random moves had found in r²SCAN and HSE06, without strain and with an older build. HSE06 relaxed the atoms to 0.005 eV/Å without strain, and to 0.01 at each strain of the series. DD-r²SCAN and r²SCAN each moved the atoms again, without strain. Each method has its own lattice and elastic constants, and its cutoff's middle is 510 eV in HSE06, 570 eV in DD-r²SCAN and 570 eV in r²SCAN. DD-r²SCAN is a dielectric-dependent global hybrid on r²SCAN, whose 32.2% of exact exchange is the inverse of r²SCAN's optical permittivity. G₀W₀ gives only the slope of the host's gap, on r²SCAN's orbitals and lattice and among 4×4×4 k-points. Each relaxed cell was searched for lower electronic states, with an open shell's net spin held. A strained one starts from the unstrained structure and magnetic order, so another form may come lower under strain. Dipoles come from the stress less the perfect supercell's, averaged over the defect's own symmetry. Charged formation energies have Kumagai and Oba's correction, with r²SCAN's static permittivity and its slope in the strain. Their dipoles take the band edge's own slope, in place of the program's estimated offset.", "known_error": "Against measurements, and as a share of their mean size, HSE06 missed the volumes of 12 dopants in Si, Ge, GaAs and diamond by 20% on average, the pressure shifts of 16 levels in Si, Ge, GaAs and InP by 19%, and the traceless dipoles of 6 defects in Si and diamond by 26%, with every clear sign right. Most of those levels' shifts are largely the band's own. No other host was checked, and so no oxide or nitride.", "definitions": "Strain and stress are positive in tension. The conventional cell's a lies along x and its b in the plane of x and y, and tensors are listed as xx, yy, zz, yz, xz and xy. The elastic dipole is minus the formation energy's slope in the strain, with the atoms' chemical potentials fixed. The relaxation volume is that energy's slope in the pressure, where 1 Å³ is 6.24 meV/GPa. It's the crystal's change of volume at a fixed number of sites. An atom's listed neighbours are only its nearest, and may leave out bonds that are over about a tenth longer. A charged defect's values depend on where its electrons go, and have the Fermi level tied to the valence band's top unless they name the conduction band. Where a strain splits either edge, dipoles and slopes take its mean, while the series takes the highest valence state and the lowest conduction one. Under biaxial strain the crystal is a film on the named plane with a free face, and under uniaxial stress a bar along the named direction with free sides, both by linear elasticity. Slopes are for the printed orientation under each equivalent plane or direction. The series takes at each sign the one that lowers the energy most, as if the defect could turn. Each charge is oriented and turned by itself, so the difference of two charges' printed slopes needn't be a level's. The values hold only for the printed form and its copies under the host's symmetry. Any form on an unlike site or along an unlike bond wasn't strained, though it can lie close in energy and have slopes of the other sign.", "notes": ["By the search it can also take the charge -3, +3, +5 and +7, at which it wasn't strained.", "All the methods share a supercell and k-point that needn't have the host's symmetry. Where an unpaired electron has nearly equal orbitals to choose from, that can pick one or turn the dipole."], "host_crystal": {"space_group": "R-3c", "a_b_c_Å": {"HSE06": [4.753, 4.753, 12.98], "DD-r²SCAN": [4.719, 4.719, 12.89], "r²SCAN": [4.759, 4.759, 12.996]}, "volume_per_atom_Å3": {"HSE06": 8.46, "DD-r²SCAN": 8.29, "r²SCAN": 8.5}, "bulk_modulus_GPa": {"HSE06": 258, "DD-r²SCAN": 277, "r²SCAN": 255}, "elastic_constants_in_HSE06_GPa": {"C11": 500, "C12": 166, "C13": 121, "C14": 21, "C24": -21, "C33": 503, "C44": 150, "C56": 21, "C66": 167}, "band_gap_eV": {"HSE06": 8.17, "DD-r²SCAN": 10.51, "r²SCAN": 7.15}, "gap_under_pressure_meV_per_GPa": {"HSE06": 51.3, "DD-r²SCAN": 50.2, "r²SCAN": 49.6, "G₀W₀": 56.8}, "dipole_to_add_per_unit_charge_for_the_conduction_band_in_HSE06_eV": [17.6, 17.6, 5.3, 0.0, 0.0, 0.0]}, "states": [{"charge": 1, "net_spin_μB": 0, "structure_in_HSE06": {"point_group_within_0.1_Å": "1", "in_words": "One H lies between the sites, with 1 C at 1.08 Å. One C has 1 H at 1.08 Å, 1 O at 1.63 Å and 3 Al at 1.99 to 2.10 Å, and lies 0.45 Å from a site of O, which in the perfect crystal has 4 neighbours at a mean 1.91 Å. The host's other largest moves are O by 0.70 Å.", "nearest_atoms_Å": ["H -0.26 0.47 -0.09", "C 0.26 -0.47 0.09", "O 1.23 -0.45 -1.22", "Al -1.74 -0.60 -0.56", "Al 0.87 0.92 1.37", "Al 0.58 -2.15 -0.94"]}, "Bader_charges_and_volumes_in_HSE06": "H +0.05 e and 2.4 Å³; C -1.19 e and 11.2 Å³; the perfect host's Al +2.59 e and 3.1 Å³; the perfect host's O -1.72 e and 12.0 Å³", "elastic_dipole_eV": {"HSE06": [10.2, 9.6, 15.0, 3.8, 8.6, 3.1], "DD-r²SCAN": [10.7, 10.3, 15.5, 4.0, 9.2, 3.2], "r²SCAN": [10.3, 9.5, 15.3, 3.7, 8.7, 3.1]}, "relaxation_volume_Å3": {"HSE06": 7.3, "DD-r²SCAN": 7.1, "r²SCAN": 7.4}, "relaxation_volume_with_the_Fermi_level_at_the_conduction_band_Å3": {"HSE06": 15.5, "DD-r²SCAN": 15.2, "r²SCAN": 15.4}, "slopes_of_the_formation_energy": {"meV_per_%_of_biaxial_strain": {"(0 0 1)": {"HSE06": -125, "DD-r²SCAN": -135, "r²SCAN": -126}}, "meV_per_%_of_strain_under_uniaxial_stress": {"[1 0 0]": {"HSE06": -41, "DD-r²SCAN": -43, "r²SCAN": -43}, "[0 1 0]": {"HSE06": -24, "DD-r²SCAN": -29, "r²SCAN": -25}, "[1 1 0]": {"HSE06": -67, "DD-r²SCAN": -71, "r²SCAN": -66}}}}, {"charge": 0, "net_spin_μB": 1, "structure_in_HSE06": {"point_group_within_0.04_Å": "1", "in_words": "One H lies between the sites, with 1 C at 1.08 Å. One C has 1 H at 1.08 Å and 4 Al at 1.96 to 2.08 Å, and lies on a site of O, which in the perfect crystal has 4 neighbours at a mean 1.91 Å. The largest moments, in μB, are 0.56 on C.", "nearest_atoms_Å": ["H 0.07 0.44 -0.31", "C -0.07 -0.44 0.31", "Al 0.76 1.03 1.30", "Al -1.81 -0.47 -0.60", "Al 0.70 -1.74 1.66", "Al 0.62 -1.87 -1.04"]}, "Bader_charges_and_volumes_in_HSE06": "H +0.03 e and 2.8 Å³; C -1.70 e and 12.6 Å³", "elastic_dipole_eV": {"HSE06": [9.4, 8.4, 13.1, 3.6, 5.5, 2.9], "DD-r²SCAN": [10.0, 9.1, 13.9, 3.9, 6.0, 2.9], "r²SCAN": [9.3, 8.3, 13.1, 3.6, 5.5, 2.9]}, "relaxation_volume_Å3": {"HSE06": 6.5, "DD-r²SCAN": 6.4, "r²SCAN": 6.5}, "slopes_of_the_formation_energy": {"meV_per_%_of_biaxial_strain": {"(0 0 1)": {"HSE06": -114, "DD-r²SCAN": -123, "r²SCAN": -115}}, "meV_per_%_of_strain_under_uniaxial_stress": {"[1 0 0]": {"HSE06": -40, "DD-r²SCAN": -42, "r²SCAN": -40}, "[0 1 0]": {"HSE06": -17, "DD-r²SCAN": -21, "r²SCAN": -17}, "[1 1 0]": {"HSE06": -64, "DD-r²SCAN": -67, "r²SCAN": -64}}}}, {"charge": -1, "net_spin_μB": 0, "structure_in_HSE06": {"point_group_within_0.1_Å": "1", "in_words": "One C has 1 H at 1.08 Å and 4 Al at 1.88 to 1.97 Å, and lies on a site of O, which in the perfect crystal has 4 neighbours at a mean 1.91 Å. One H lies between the sites, with 1 C at 1.08 Å.", "nearest_atoms_Å": ["C -0.27 0.30 -0.36", "H 0.27 -0.30 0.36", "Al -1.98 0.22 0.43", "Al 0.44 -1.18 -1.31", "Al 0.49 1.53 -1.68", "Al 0.38 1.64 0.93"]}, "Bader_charges_and_volumes_in_HSE06": "C -2.27 e and 13.4 Å³; H -0.07 e and 3.0 Å³", "elastic_dipole_eV": {"HSE06": [16.3, 14.7, 8.5, 3.1, -2.5, -0.1], "DD-r²SCAN": [17.2, 15.4, 9.2, 3.4, -2.7, -0.1], "r²SCAN": [16.2, 14.5, 8.2, 3.1, -2.5, -0.1]}, "relaxation_volume_Å3": {"HSE06": 8.1, "DD-r²SCAN": 8.0, "r²SCAN": 8.1}, "relaxation_volume_with_the_Fermi_level_at_the_conduction_band_Å3": {"HSE06": -0.1, "DD-r²SCAN": -0.1, "r²SCAN": 0.1}, "slopes_of_the_formation_energy": {"meV_per_%_of_biaxial_strain": {"(0 0 1)": {"HSE06": -269, "DD-r²SCAN": -282, "r²SCAN": -268}}, "meV_per_%_of_strain_under_uniaxial_stress": {"[1 0 0]": {"HSE06": -99, "DD-r²SCAN": -105, "r²SCAN": -99}, "[0 1 0]": {"HSE06": -90, "DD-r²SCAN": -94, "r²SCAN": -89}, "[1 1 0]": {"HSE06": -95, "DD-r²SCAN": -100, "r²SCAN": -95}}}}], "levels": [{"transition": "(+1/0)", "above_the_valence_band_eV": {"HSE06": 2.57, "DD-r²SCAN": 3.39, "r²SCAN": 1.58}, "growth_of_its_distance_from_the_valence_band_meV_per_GPa": {"HSE06": -5, "DD-r²SCAN": -4, "r²SCAN": -6}, "growth_of_its_distance_from_the_conduction_band_meV_per_GPa": {"HSE06": 56, "DD-r²SCAN": 55, "r²SCAN": 55}}, {"transition": "(0/-1)", "above_the_valence_band_eV": {"HSE06": 3.62, "DD-r²SCAN": 4.87, "r²SCAN": 2.94}, "growth_of_its_distance_from_the_valence_band_meV_per_GPa": {"HSE06": 10, "DD-r²SCAN": 10, "r²SCAN": 10}, "growth_of_its_distance_from_the_conduction_band_meV_per_GPa": {"HSE06": 41, "DD-r²SCAN": 40, "r²SCAN": 40}}], "agreement_of_the_methods": "Each of the defect's volumes and slopes has 3 methods. Of the 20 that aren't close to zero, they agree on every sign, and their range is a median 5% of the largest size. They agree on the order of the charges' volumes.", "series_in_HSE06": {"hydrostatic_pressure": {"volume_change_%": [-1.5, 0.0, 1.5], "pressure_GPa": [3.99, 0.0, -3.74], "band_gap_eV": [8.369, 8.17, 7.973], "charge_+1": {"change_in_formation_energy_meV": [175, 0, -175], "the_same_at_the_conduction_band_meV": [374, 0, -372], "mean_distance_from_H_to_its_1_nearest_C_Å": [1.074, 1.076, 1.077], "mean_distance_from_C_to_its_1_nearest_H_Å": [1.074, 1.076, 1.077]}, "charge_0": {"change_in_formation_energy_meV": [157, 0, -154], "mean_distance_from_H_to_its_1_nearest_C_Å": [1.083, 1.084, 1.086], "mean_distance_from_C_to_its_1_nearest_H_Å": [1.083, 1.084, 1.086]}, "charge_-1": {"change_in_formation_energy_meV": [196, 0, -194], "mean_distance_from_C_to_its_1_nearest_H_Å": [1.079, 1.081, 1.083], "mean_distance_from_H_to_its_1_nearest_C_Å": [1.079, 1.081, 1.083]}, "(+1/0)_above_the_valence_band_eV": [2.548, 2.566, 2.586], "(0/-1)_above_the_valence_band_eV": [3.663, 3.624, 3.583]}, "biaxial_strain_on_(0 0 1)": {"strain_%": [-2.0, -1.0, 0.0, 1.0, 2.0], "stress_GPa": [-13.01, -6.29, 0.0, 5.88, 11.37], "volume_change_per_unit_strain": 1.52, "band_gap_eV": [8.594, 8.408, 8.17, 7.843, 7.519], "rise_of_the_valence_top_beyond_its_mean_slope_meV": [222, 88, 0, -2, -6], "charge_+1": {"change_in_formation_energy_meV": [467, 211, 0, -128, -264], "the_same_at_the_conduction_band_meV": [891, 449, 0, -455, -915], "mean_distance_from_H_to_its_1_nearest_C_Å": [1.071, 1.074, 1.076, 1.078, 1.08], "mean_distance_from_C_to_its_1_nearest_H_Å": [1.071, 1.074, 1.076, 1.078, 1.08]}, "charge_0": {"change_in_formation_energy_meV": [215, 111, 0, -118, -242], "mean_distance_from_H_to_its_1_nearest_C_Å": [1.081, 1.082, 1.084, 1.086, 1.088], "mean_distance_from_C_to_its_1_nearest_H_Å": [1.081, 1.082, 1.084, 1.086, 1.088]}, "charge_-1": {"change_in_formation_energy_meV": [321, 183, 0, -268, -531], "mean_distance_from_C_to_its_1_nearest_H_Å": [1.077, 1.079, 1.081, 1.082, 1.084], "mean_distance_from_H_to_its_1_nearest_C_Å": [1.077, 1.079, 1.081, 1.082, 1.084]}, "(+1/0)_above_the_valence_band_eV": [2.314, 2.466, 2.566, 2.576, 2.587], "(0/-1)_above_the_valence_band_eV": [3.729, 3.695, 3.624, 3.474, 3.335]}, "uniaxial_stress_along_[1 0 0]_unless_another_is_named": {"strain_%": [-1.0, 0.0, 1.0], "stress_GPa": [-4.3, 0.0, 4.23], "volume_change_per_unit_strain": 0.53, "band_gap_eV": [8.242, 8.17, 8.053], "rise_of_the_valence_top_beyond_its_mean_slope_meV": [40, 0, 0], "charge_+1": {"direction": ["[0 1 0]", null, "[1 1 0]"], "change_in_formation_energy_meV": [66, 0, -66], "the_same_at_the_conduction_band_meV": [138, 0, -183], "mean_distance_from_H_to_its_1_nearest_C_Å": [1.073, 1.076, 1.075], "mean_distance_from_C_to_its_1_nearest_H_Å": [1.073, 1.076, 1.075]}, "charge_0": {"direction": ["[0 1 0]", null, "[1 1 0]"], "change_in_formation_energy_meV": [16, 0, -64], "mean_distance_from_H_to_its_1_nearest_C_Å": [1.083, 1.084, 1.084], "mean_distance_from_C_to_its_1_nearest_H_Å": [1.083, 1.084, 1.084]}, "charge_-1": {"direction": ["[0 1 0]", null, "[1 0 0]"], "change_in_formation_energy_meV": [49, 0, -99], "mean_distance_from_C_to_its_1_nearest_H_Å": [1.081, 1.081, 1.082], "mean_distance_from_H_to_its_1_nearest_C_Å": [1.081, 1.081, 1.082]}, "(+1/0)_above_the_valence_band_eV": [2.516, 2.566, 2.568], "(0/-1)_above_the_valence_band_eV": [3.656, 3.624, 3.588]}}, "run_times": ["HSE06 relaxation and search for lower states of the perfect supercell, in the DFT code (190 atoms): 35 s on one H200.", "HSE06 relaxation and search for lower states, in the DFT code, 3 runs (191 atoms): 24 to 25 s each on one H200.", "HSE06 relaxations and searches for lower states under strain of the perfect supercell, in the DFT code (190 atoms): 43 s on one H100.", "HSE06 relaxations and searches for lower states under strain of the perfect supercell, in the DFT code, 4 runs (190 atoms): 38 to 74 s each on one H200.", "HSE06 relaxations and searches for lower states under strain, in the DFT code, 3 runs (191 atoms): 139 to 142 s each on one H200.", "DD-r²SCAN relaxation and search for lower states of the perfect supercell, in the DFT code (190 atoms): 36 s on one H200.", "DD-r²SCAN relaxation and search for lower states, in the DFT code, 3 runs (191 atoms): 33 to 38 s each on one H200.", "r²SCAN relaxation and search for lower states of the perfect supercell, in the DFT code (190 atoms): 118 s on 8 vCPUs (AMD EPYC).", "r²SCAN relaxation and search for lower states, in the DFT code, 3 runs (191 atoms): 138 to 257 s each on 8 vCPUs (AMD EPYC, Intel Xeon)."]}